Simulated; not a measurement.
{"series": "The ideal strength of baddeleyite crystals in tension along [1 0 0]", "what_changes": "the crystal", "about": "These values are gathered from the members' own records, and the series may have further members that aren't given here. A pair of members is compared in the methods that have both. The methods disagree on it if two put it in opposite orders, each by more than any stated margin, and it's otherwise too close to tell if one is within that margin. Signs are counted likewise. A percentage is null where the mean size is within the margin. Agreement between methods doesn't show that they're right.", "quantities": [{"quantity": "the peak stress, in GPa", "methods_and_checks": ["The ideal strength is the first peak of the true stress against the engineering strain, along a path that keeps the cell's periodicity and the symmetry that the load leaves. It is an upper bound for a crystal with no defects, and real ones usually fail far below it. Each functional followed its own path in VASP 6.6.1 (a patched build), but any value of HSE06's is an estimate from a single point. On the cases calculated so far, the main method missed its check against published measurements, most of them taken from abstracts or at second hand: the limit in tension should be at least the strength of the best whiskers, nanowires and sheets, and was 2.4 times that at the median of 31 axes. But it was over 10% below in 5, mostly fcc metals along [1 1 0], whose measurements are themselves doubtful. Over all, the order was right in 84% of the pairs whose measurements differ by over 30%."], "members": [{"member": "baddeleyite ZrO2", "note": "The functionals peak at very different strains, so they may not fail in the same way.", "r2SCAN": 26.0, "PBEsol": 25.5, "RPBE": 12.0, "HSE06": 26.5}, {"member": "baddeleyite HfO2", "r2SCAN": 27.7, "PBEsol": 28.0, "RPBE": 18.2, "HSE06": 28.0}], "agreement": {"margin": 0.2, "all methods": {"on_each_member's_sign": {"agree": 2, "disagree": 0}, "on_each_pair's_order": {"agree": 1, "disagree": 0}}, "PBEsol against r2SCAN": {"on_each_member's_sign": {"agree": 2, "disagree": 0}, "on_each_pair's_order": {"agree": 1, "disagree": 0}, "mean_difference": -0.1, "mean_absolute_difference_as_percent_of_the_mean_size": 1.5, "mean_absolute_difference_in_changes_between_members_as_percent_of_their_mean_size": 47.1}, "RPBE against r2SCAN": {"on_each_member's_sign": {"agree": 2, "disagree": 0}, "on_each_pair's_order": {"agree": 1, "disagree": 0}, "mean_difference": -11.8, "mean_absolute_difference_as_percent_of_the_mean_size": 43.8, "mean_absolute_difference_in_changes_between_members_as_percent_of_their_mean_size": 264.7}, "HSE06 against r2SCAN": {"on_each_member's_sign": {"agree": 2, "disagree": 0}, "on_each_pair's_order": {"agree": 1, "disagree": 0}, "mean_difference": 0.4, "mean_absolute_difference_as_percent_of_the_mean_size": 1.5, "mean_absolute_difference_in_changes_between_members_as_percent_of_their_mean_size": 11.8}}}, {"quantity": "the strain at the peak, in per cent", "methods_and_checks": ["The ideal strength is the first peak of the true stress against the engineering strain, along a path that keeps the cell's periodicity and the symmetry that the load leaves. It is an upper bound for a crystal with no defects, and real ones usually fail far below it. Each functional followed its own path in VASP 6.6.1 (a patched build), but any value of HSE06's is an estimate from a single point. On the cases calculated so far, the main method missed its check against published measurements, most of them taken from abstracts or at second hand: the limit in tension should be at least the strength of the best whiskers, nanowires and sheets, and was 2.4 times that at the median of 31 axes. But it was over 10% below in 5, mostly fcc metals along [1 1 0], whose measurements are themselves doubtful. Over all, the order was right in 84% of the pairs whose measurements differ by over 30%."], "members": [{"member": "baddeleyite ZrO2", "note": "The functionals peak at very different strains, so they may not fail in the same way.", "r2SCAN": 12.2, "PBEsol": 12.5, "RPBE": 6.2}, {"member": "baddeleyite HfO2", "r2SCAN": 11.2, "PBEsol": 12.2, "RPBE": 8.1}], "agreement": {"margin": 2.0, "all methods": {"on_each_member's_sign": {"agree": 2, "disagree": 0}, "on_each_pair's_order": {"agree": 0, "disagree": 0, "too_close_to_tell": 1}}, "PBEsol against r2SCAN": {"on_each_member's_sign": {"agree": 2, "disagree": 0}, "on_each_pair's_order": {"agree": 0, "disagree": 0, "too_close_to_tell": 1}, "mean_difference": 0.65, "mean_absolute_difference_as_percent_of_the_mean_size": 5.6, "mean_absolute_difference_in_changes_between_members_as_percent_of_their_mean_size": null}, "RPBE against r2SCAN": {"on_each_member's_sign": {"agree": 2, "disagree": 0}, "on_each_pair's_order": {"agree": 0, "disagree": 0, "too_close_to_tell": 1}, "mean_difference": -4.55, "mean_absolute_difference_as_percent_of_the_mean_size": 38.9, "mean_absolute_difference_in_changes_between_members_as_percent_of_their_mean_size": null}}}]}